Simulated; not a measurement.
{"formula": "Ca2InS4", "space_group": "P-1", "property": "effective masses", "method": {"name": "r²SCAN without spin–orbit coupling or phonons, as the bare bands' conductivity masses, averaged over each edge's carriers at 300 K", "program": "The DFT code and BoltzTraP2 26.3.1", "known_error": "We have no test on bands as narrow as its holes', whose masses depend strongly on the functional, and whose real carriers often hop as small polarons, while in our tests the electrons' masses of 12 semiconductors were 8% off HSE06's."}, "notes": ["A carrier's mass is the harmonic mean over directions.", "The distance to the next band is the least at one k-point, among the states within 0.1 eV of the edge.", "Values are capped at 50 mₑ. A heavier mass is only rough, and the interpolation's noise can make it far too light.", "Coordinates of k are in the reciprocal axes of the conventional cell.", "The remaining notes are on the crystal's structure and ground state.", "The gap in r²SCAN is typically 20 to 30% too narrow, by our tests."], "caution": "Some of these results are doubtful; see the notes after them.", "structure": {"cell": {"a": 5.785, "b": 9.055, "c": 12.75, "alpha": 82.27, "beta": 89.87, "gamma": 90.12}, "sites": [["Ca", "2i", 0.2436, 0.092, 0.3792], ["Ca", "2i", 0.2495, 0.629, 0.5572], ["Ca", "2i", 0.2508, 0.3805, 0.9526], ["Ca", "2i", 0.2501, 0.8169, 0.8251], ["In", "2i", 0.2059, 0.8609, 0.1486], ["In", "2i", 0.3099, 0.1932, 0.6563], ["S", "2i", 0.0629, 0.5564, 0.7621], ["S", "2i", 0.2458, 0.3478, 0.4885], ["S", "2i", 0.2421, 0.1328, 0.8468], ["S", "2i", 0.253, 0.1307, 0.149], ["S", "2i", 0.2548, 0.7884, 0.3431], ["S", "2i", 0.2522, 0.673, 0.0277], ["S", "2i", 0.2543, 0.9326, 0.6019], ["S", "2i", 0.4286, 0.5513, 0.7616]], "relaxed_in": "r²SCAN", "starting_structure": "a guess, made by putting other elements into another crystal's structure, and relaxing or resizing it with learned potentials"}, "values": {"electron_mass_mₑ": 1.4, "electron_masses_by_direction_mₑ": {"at 5° from [011]": 0.86, "at 3° from the normal to the bc plane": 1.3, "at 15° from [01−1]": 4.9}, "electron_density_of_states_mass_mₑ": 2.0, "effective_density_of_conduction_states_at_300_K_per_cm3": 7.1e+19, "conduction_bottom_at": "zone-boundary point k = (0, 0.5, 0.5)", "distance_to_the_next_conduction_band_eV": 0.02, "hole_mass_mₑ": 7.6, "hole_masses_by_direction_mₑ": {"at 13° from b": 3.7, "at 13° from a": 8.8, "normal to the ab plane": "over 50"}, "hole_density_of_states_mass_mₑ": 11, "effective_density_of_valence_states_at_300_K_per_cm3": 8.9e+20, "valence_top_at": "Γ", "distance_to_the_next_valence_band_eV": 0.0}, "ground_state": {"method": "r²SCAN", "program": "dft", "energy_above_hull_meV_per_atom": 69, "magnetic_order": "none"}, "notes_on_the_results": {"notes": ["Holes, whose edge lies at Γ: 3.74 mₑ at 13° from b, 8.75 at 13° from a and 90 normal to the ab plane, with a harmonic mean of 7.64. Their density-of-states mass, with all bands and valleys, is 10.8 mₑ. At the edge's own wavevector, the next band lies 0.03 eV lower. Among the states within 0.1 eV of the edge, that vertical distance falls to zero.", "HSE06 puts the conduction bottom at Γ, so the electrons' masses may differ from these."]}, "run_times": {"this_property": ["r²SCAN single point with band energies, 5 runs (28 atoms, 16 k-points): from 16 s (bands at 43 k-points) to 79 s (bands at 320 k-points) on 16 vCPUs (AMD EPYC), summing to 4.2 min.", "BoltzTraP2, band interpolation and Boltzmann transport (28 atoms, 8 bands, 566 irreducible k-points): 5 s on 4 vCPUs (AMD EPYC).", "Together these used 67 vCPU-minutes."]}}